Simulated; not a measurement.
{"reaction": "SiCl(CH3)3 + GeH2 → CH3GeH2SiCl(CH3)CH3", "what": "Insertion in the gas: GeH2 inserts into the Si–CH3 bond.", "about": "One reaction of two uncharged molecules in the gas. The first is a precursor for atomic layer or chemical vapour deposition, a fragment of one or the product of its earlier exchanges, and the other a co-reactant, etchant, by-product or radical that it may meet. Such reactions run where doses overlap, and are only analogues of those on a surface. The reaction was listed by rule, so the same pair may react faster in another way, and its molecules may never have been made. Each is taken as a monomer, though some, such as BH3 and many of Al's, dimerise. Formulas show which atoms are joined, and no multiple bonds.", "method": {"program": "PySCF 2.15.1, in Gaussian basis sets with density fitting. Elements beyond Kr have scalar-relativistic core potentials, and lighter ones no relativity.", "search": "The learned potential OrbMol-v2 searched each molecule's shapes, conformers and spins. It sought the path from random guesses with the bonds half made, and by drawing the free molecules together, and followed each saddle down on both sides. Isomers of one complex are taken to interconvert freely.", "structures": "The lowest few forms of each molecule and the lowest path's saddles were relaxed in ωB97X-D3(BJ), in def2-TZVP with def2-SVP on C and H. So were that path's intermediates, and the reactants' complex and the deepest one where the potential binds them by over 34 kJ/mol, in one whole spin. That functional also gave the harmonic vibrations (by finite differences), the dipoles, the Mayer bond orders and the Hirshfeld charges, whose free atoms are spherical, spin-restricted Hartree–Fock ones.", "energies": "Single points on those structures in def2-TZVPD, with no counterpoise correction. ωB97M-V is the main method, and each molecule has the spin that is lowest in it. Open shells are unrestricted, and so is a singlet saddle, pair's complex or molecule with a partly filled d shell, where ωB97X-D3(BJ) finds that lower. Those states were tested for stability only in that functional, from which the others start. The d⁰ molecules of Cr, Ru and Os were tested too, unless a doubt says otherwise, but are taken as open shells only where all four functionals prefer that by 8 kJ/mol or more, since exact exchange favours it. Other singlet molecules are restricted and untested. r²SCAN has no exact exchange, and usually puts barriers too low. Spin–orbit coupling is left out, but for the levels of free O, OH and halogen atoms, which are from separate first-order PBE0 runs in our DFT code.", "CCSD(T)": "On restricted Hartree–Fock orbitals with a frozen core, in def2-TZVPP, plus MP2's change on going to def2-QZVPP. It isn't extrapolated to a complete basis. Transition metals' outer s and p shells, and the d shells of Ga to Br and In to I, are correlated in these valence bases with no counterpoise correction, which overbinds their saddles and complexes (by up to 26 kJ/mol, or 39%, in a few tests in MP2).", "thermal_terms": "Ideal gases at 1 bar, of rigid rotors with unscaled harmonic vibrations, each in one conformer. The entropy of modes under about 100 cm⁻¹ is damped by Grimme's formula. All the methods share these terms.", "rates": "Transition-state theory from the free reactants over each saddle, with Eckart's tunnelling. That is in series with their meeting, as hard spheres 5 Å across, and with the products' parting, by detailed balance with such a meeting (or for a single product, with its falling apart at kT/h). They're forward rates, in the limit of high pressure, with any complex in a steady state. An error of 10 kJ/mol changes one eightfold at 300 °C. The shared entropies' error can be tenfold too, and isn't in the spread."}, "known_errors": ["Against measurements on small molecules, ωB97M-V missed three of our five marks. Its reaction enthalpies are off by 7 kJ/mol on average (8%) in 27 cases with no transition metal, which passed, and by 20 (24%) in 14 with one, which missed. Its 16 rates of abstraction are off threefold on average, which passed. Its 12 other rates are off twentyfold, and their changes between like cases by 106%, which missed. The worst are its only two of transition metals: Ti(NMe2)4 with NH3 is ten million times too slow, for no known reason, and Fe(CO)4 with H2, which changes spin, 20,000 times too fast. Its 20 activation energies are off by 7 kJ/mol (42%), which missed. In that order CCSD(T), which lacks that Ti case, is off by 6%, 16%, elevenfold, eightfold and 21%. Four more cases have no calculated rate. Nearly all the rates are of silanes and germanes, and none is of Mo, W, Ru, Rh or Ir, nor of an exchange between centres, a silylation, an addition to an oxo or a transfer of O.", "In 47 random cases with a rate, most of them small, a separate search from other random starts gave one over ten times higher in 1 (2%), by 300,000 times, and over ten times lower in 2.", "DFT refines only the potential's lowest saddle for a stage, unless that fails. "], "molecules": {"SiCl(CH3)3": {"spin": "singlet", "reacting_bonds": ["Si–C 1.86 Å, order 1.15"], "charges_e": ["Si +0.39"], "dipole_D": 2.32, "symmetry_number": 3}, "GeH2": {"spin": "singlet", "dipole_D": 0.05, "symmetry_number": 2}, "CH3GeH2SiCl(CH3)CH3": {"spin": "singlet", "reacting_bonds": ["Si–Ge 2.36 Å, order 0.94", "Ge–C 1.95 Å, order 1.07"], "charges_e": ["Si +0.29", "Ge +0.20"], "dipole_D": 1.82, "symmetry_number": 1}}, "the_parted_bond_in_the_product": "Si–C 3.54 Å, order 0.00", "reaction_enthalpy_at_298_K_kJ_mol": {"ωB97M-V": -137.7, "PW6B95-D3(BJ)": -144.9, "PBE0-D3(BJ)": -162.4, "r²SCAN-D4": -163.0, "CCSD(T)": -154.1, "range": "25.3 kJ/mol, 17% of their mean size", "signs": "agree"}, "of_which_zero_point_kJ_mol": 14.0, "reaction_entropy_at_298_K_J_mol_K": -138.7, "ωB97M-V_reaction_free_energy_at_1_bar_kJ_mol": {"100 °C": -85.2, "200 °C": -70.3, "300 °C": -55.5, "400 °C": -40.7}, "paths": [{"whole_spin": "singlet", "tries": 128, "path": "The lowest found. A lower one may exist.", "stages": [{"saddle_between": "the reactants' complex and the product, by descents on the potential, whose saddle is like this one", "imaginary_mode_cm-1": "276i", "enthalpy_over_the_free_reactants_at_298_K_kJ_mol": {"ωB97M-V": 81.1, "PW6B95-D3(BJ)": 67.1, "PBE0-D3(BJ)": 57.0, "r²SCAN-D4": 51.4, "CCSD(T)": 71.7, "range": "29.7 kJ/mol, 45% of their mean size", "signs": "agree"}, "of_which_zero_point_kJ_mol": 11.8, "entropy_at_298_K_J_mol_K": -162.7, "parting": ["Si–C 2.15 Å, order 0.63"], "forming": ["Si–Ge 2.42 Å, order 0.73", "Ge–C 2.30 Å, order 0.51"], "charge_on_the_first_reactants_atoms_e": 0.0, "structure_Å": "C 0.00 0.00 0.00; H 0.82 -0.69 0.23; H 0.45 1.00 0.00; H -0.73 -0.10 0.81; Si -1.35 0.62 -1.56; C -2.11 1.85 -0.35; H -2.66 1.35 0.46; H -2.83 2.47 -0.91; H -1.35 2.51 0.10; C -0.46 1.60 -2.87; H 0.63 1.56 -2.71; H -0.66 1.17 -3.86; H -0.78 2.65 -2.86; Cl -3.16 -0.21 -2.22; Ge -0.07 -1.41 -1.82; H 1.48 -1.35 -1.97; H -0.29 -2.64 -0.88"}], "lowest_complexes_found": [{"what": "the reactants' complex", "enthalpy_over_the_free_reactants_at_298_K_kJ_mol": {"ωB97M-V": -41.4, "PW6B95-D3(BJ)": -45.5, "PBE0-D3(BJ)": -48.6, "r²SCAN-D4": -49.9, "range": "8.5 kJ/mol, 18% of their mean size", "signs": "agree"}, "entropy_at_298_K_J_mol_K": -130.7, "parting": ["Si–C 1.85 Å, order 1.18"], "forming": ["Si–Ge 3.84 Å, order 0.03", "Ge–C 3.99 Å, order 0.00"], "other_bonds_between_the_two": ["Cl–Ge 2.62 Å, order 0.32"], "charge_on_the_first_reactants_atoms_e": 0.19}]}], "rates": {"°C": [100, 200, 300, 400], "log10_rate_constant_cm3_per_molecule_and_s": {"ωB97M-V": [-26.3, -23.7, -22.0, -20.8], "PW6B95-D3(BJ)": [-24.3, -22.2, -20.8, -19.7], "PBE0-D3(BJ)": [-22.9, -21.1, -19.8, -19.0], "r²SCAN-D4": [-22.1, -20.5, -19.3, -18.5], "CCSD(T)": [-25.0, -22.7, -21.2, -20.1], "range": [4.2, 3.2, 2.7, 2.3]}, "ωB97M-V_log10_chance_per_collision": [-16.8, -14.3, -12.7, -11.5], "ωB97M-V_limited_at_300_°C_by": "a saddle", "ωB97M-V_tunnelling_factor_at_the_highest_saddle": [1.0, 1.0, 1.0, 1.0]}, "doubts": ["A single product has to lose its energy in collisions, so at a reactor's low pressure the rate can be far lower, or the product may fall apart in another way."], "run_times": ["search over shapes, conformers and spins, with the learned potential OrbMol-v2, 3 runs (3 to 17 atoms): 9 to 33 s each on 4 vCPUs (AMD EPYC, Intel Xeon).", "ωB97X-D3(BJ) relaxations and vibrations, and single points in four functionals, in PySCF, 2 runs (14 to 17 atoms): 279 to 1,036 s each on 8 vCPUs (AMD EPYC, Intel Xeon).", "ωB97X-D3(BJ) relaxations and vibrations, and single points in four functionals, in PySCF (3 atoms): 19 s on 4 vCPUs (AMD EPYC).", "search for a reaction's path, with the learned potential OrbMol-v2, 2 runs (17 atoms): 319 to 354 s each on 16 vCPUs (AMD EPYC, Intel Xeon).", "ωB97X-D3(BJ) saddle search and vibrations, and single points in four functionals, in PySCF (17 atoms): 913 s on 8 vCPUs (AMD EPYC).", "ωB97X-D3(BJ) relaxation of a complex, its vibrations, and single points in four functionals, in PySCF (17 atoms): 656 s on 8 vCPUs (AMD EPYC).", "CCSD(T) in a triple-zeta basis, and MP2 in that and a quadruple-zeta one, in PySCF, 3 runs (14 to 17 atoms): 504 to 4,438 s each on 16 vCPUs (AMD EPYC).", "CCSD(T) in a triple-zeta basis, and MP2 in that and a quadruple-zeta one, in PySCF (3 atoms): 7 s on 4 vCPUs (AMD EPYC)."]}